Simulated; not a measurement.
{"series": "Clusters of 3 atoms on bare Si(100), with buckled dimers (p(2×2))", "what_changes": "the metal", "about": "These values are gathered from the members' own records, and the series may have further members that aren't given here. A pair of members is compared in the methods that have both. The methods disagree on it if two put it in opposite orders, each by more than any stated margin, and it's otherwise too close to tell if one is within that margin. Signs are counted likewise. A percentage is null where the mean size is within the margin. Agreement between methods doesn't show that they're right.", "quantities": [{"quantity": "heaped less flat, for the whole cluster (positive if flat is lower), in eV", "methods_and_checks": ["Slab DFT in our DFT code, on the lowest flat and heaped clusters that a search with learned potentials and DFT found. Each semilocal method relaxed those, and any hybrid's or VASP's values are single points. A positive binding is a gain. One that breaks or much stretches a bond of the slab counts as reacted, and is used only where no other was found, or where most clusters react. A cluster is heaped if an atom sits on top of others, or stands over 1.2 Å above one and clearly further from the slab, so an upright one counts. Any other is called flat, and can be tilted, puckered or even three-dimensional. Either may be a saddle. This method missed our own marks against measurements. In r²SCAN+rVV10, dimers' binding on metals had a median error of 47% (0.09 eV; always guessing the measured median gives 34%), too strong in 6 of 14, with the right sign in 10 of 11 changes over 0.1 eV. Lone atoms' binding, nearly all on metals, had a median error of 26% (0.53 eV; always guessing the measured median gives 15%), too strong in 21 of 26, with the right sign in 48 of 62 changes over 0.1 eV. Whether the flat cluster of six is the lower gave the observed wetting in 50 of 59 pairs, and wrongly said 'wets' in 9 and 'does not wet' in 0, while guessing that metals alone are wetted gets 50. No nitride, silica or passivated face was among these. The search can miss a form's lowest cluster, and the slab, its mesh or a sheet's cell can be too small. A search of twice the effort from another seed, on 25 random pairs whose surface mostly stays intact, ended over 0.1 eV lower for 8 of 129 structures and as much higher for 1 (by at most 1.2 eV, or 11% of that one's binding against free atoms). It found 6 forms that the first hadn't, and missed 3. With a denser mesh (and a metal one layer thicker) or a wider sheet, the binding per atom of 12 clusters of four against free atoms moved by at most 0.09 eV (2%). Heaped less flat moved by at most 0.11 eV (10% of its mean size), but for one case whose new search missed the lowest heap, by 2.0 eV."], "members": [{"member": "Ag", "note": "In PBEsol its lone adatom is another, from a wider search. Its own record lists doubts.", "r²SCAN+rVV10": 1.67, "PBEsol": 1.27, "rev-vdW-DF2": 1.11}, {"member": "Al", "note": "In rev-vdW-DF2 its lone adatom is another, from a wider search. In PBEsol and rev-vdW-DF2 a structure is from another search. Its own record lists doubts.", "r²SCAN+rVV10": 1.86, "PBEsol": 2.12, "rev-vdW-DF2": 1.92}, {"member": "Au", "note": "Its own record lists doubts.", "r²SCAN+rVV10": 1.42, "PBEsol": 0.94, "rev-vdW-DF2": 1.05}, {"member": "Bi", "note": "In PBEsol its lone adatom is another, from a wider search. Its own record lists doubts.", "r²SCAN+rVV10": 1.15, "PBEsol": 1.16, "rev-vdW-DF2": 0.97}, {"member": "Cu", "note": "Its heaped form reaches 2.4 Å deeper than the flat one, into the surface or a hollow of it, and so isn't a mound on top. In HSE06+D3(BJ) a structure is from another search. Its own record lists doubts.", "r²SCAN+rVV10": 0.38, "PBEsol": 0.11, "rev-vdW-DF2": 0.3}, {"member": "Fe", "note": "Its flat form's atoms differ in height by 1.6 Å, so that form isn't a level layer. The cluster that the energies use lies wholly beneath the slab's top layer, so they say nothing of how the metal binds to this surface or wets it. Its own record lists doubts.", "r²SCAN+rVV10": 0.6, "PBEsol": 0.16}, {"member": "In", "note": "In rev-vdW-DF2 its lone adatom is another, from a wider search. Its own record lists doubts.", "r²SCAN+rVV10": 1.62, "PBEsol": 1.65, "rev-vdW-DF2": 1.5}, {"member": "Mg", "note": "In PBEsol and rev-vdW-DF2 a structure is from another search. Its own record lists doubts.", "r²SCAN+rVV10": 1.46}, {"member": "Mn", "note": "Its flat form's atoms differ in height by 1.7 Å, so that form isn't a level layer. In HSE06+D3(BJ) a structure is from another search. Its own record lists doubts.", "r²SCAN+rVV10": 0.75, "PBEsol": 0.44, "rev-vdW-DF2": 0.5}, {"member": "Mo", "note": "Its flat form's atoms differ in height by 1.8 Å, so that form isn't a level layer. Its own record lists doubts.", "r²SCAN+rVV10": -0.07, "PBEsol": -0.34, "rev-vdW-DF2": -0.31}, {"member": "Pd", "note": "Its flat form's atoms differ in height by 1.0 Å, so that form isn't a level layer. Its heaped form reaches 1.3 Å deeper than the flat one, into the surface or a hollow of it, and so isn't a mound on top. A reacted structure lies 0.7 eV lower in r²SCAN+rVV10. Its own record lists doubts.", "r²SCAN+rVV10": 0.75, "PBEsol": 0.31, "rev-vdW-DF2": 0.69}, {"member": "Sb", "note": "In PBEsol and rev-vdW-DF2 its lone adatom is another, from a wider search. Its own record lists doubts.", "r²SCAN+rVV10": 0.5, "PBEsol": 0.47, "rev-vdW-DF2": 0.48}, {"member": "Sn", "note": "In rev-vdW-DF2 its lone adatom is another, from a wider search. Its own record lists doubts.", "r²SCAN+rVV10": 2.21, "PBEsol": 1.83, "rev-vdW-DF2": 1.8}, {"member": "Ta", "note": "Its flat form's atoms differ in height by 1.8 Å, so that form isn't a level layer. A reacted structure lies 0.4 eV lower in r²SCAN+rVV10. In rev-vdW-DF2 its lone adatom is another, from a wider search. Its own record lists doubts.", "r²SCAN+rVV10": 1.78, "PBEsol": 1.09, "rev-vdW-DF2": 1.47}, {"member": "Ti", "note": "Its flat form's atoms differ in height by 1.9 Å, so that form isn't a level layer. A reacted structure lies 0.9 eV lower in r²SCAN+rVV10. Its own record lists doubts.", "r²SCAN+rVV10": 1.05, "PBEsol": 1.56, "rev-vdW-DF2": 1.5}, {"member": "W", "note": "Its flat form's atoms differ in height by 1.8 Å, so that form isn't a level layer. A reacted structure lies 0.5 eV lower in r²SCAN+rVV10. Its own record lists doubts.", "r²SCAN+rVV10": -0.03}, {"member": "Zn", "note": "Its own record lists doubts.", "r²SCAN+rVV10": 0.52, "PBEsol": 0.33, "rev-vdW-DF2": 0.15}], "agreement": {"margin": 0.05, "all methods": {"on_each_member's_sign": {"agree": 15, "disagree": 0}, "on_each_pair's_order": {"agree": 85, "disagree": 14, "too_close_to_tell": 6}}, "PBEsol against r²SCAN+rVV10": {"on_each_member's_sign": {"agree": 15, "disagree": 0}, "on_each_pair's_order": {"agree": 87, "disagree": 12, "too_close_to_tell": 6}, "mean_difference": -0.206, "mean_absolute_difference_as_percent_of_the_mean_size": 28.8, "mean_absolute_difference_in_changes_between_members_as_percent_of_their_mean_size": 45.6}, "rev-vdW-DF2 against r²SCAN+rVV10": {"on_each_member's_sign": {"agree": 14, "disagree": 0}, "on_each_pair's_order": {"agree": 79, "disagree": 5, "too_close_to_tell": 7}, "mean_difference": -0.176, "mean_absolute_difference_as_percent_of_the_mean_size": 22.1, "mean_absolute_difference_in_changes_between_members_as_percent_of_their_mean_size": 35.1}}}, {"quantity": "binding per atom, against lone adatoms, in eV", "methods_and_checks": ["Slab DFT in our DFT code, on the lowest flat and heaped clusters that a search with learned potentials and DFT found. Each semilocal method relaxed those, and any hybrid's or VASP's values are single points. A positive binding is a gain. One that breaks or much stretches a bond of the slab counts as reacted, and is used only where no other was found, or where most clusters react. A cluster is heaped if an atom sits on top of others, or stands over 1.2 Å above one and clearly further from the slab, so an upright one counts. Any other is called flat, and can be tilted, puckered or even three-dimensional. Either may be a saddle. This method missed our own marks against measurements. In r²SCAN+rVV10, dimers' binding on metals had a median error of 47% (0.09 eV; always guessing the measured median gives 34%), too strong in 6 of 14, with the right sign in 10 of 11 changes over 0.1 eV. Lone atoms' binding, nearly all on metals, had a median error of 26% (0.53 eV; always guessing the measured median gives 15%), too strong in 21 of 26, with the right sign in 48 of 62 changes over 0.1 eV. Whether the flat cluster of six is the lower gave the observed wetting in 50 of 59 pairs, and wrongly said 'wets' in 9 and 'does not wet' in 0, while guessing that metals alone are wetted gets 50. No nitride, silica or passivated face was among these. The search can miss a form's lowest cluster, and the slab, its mesh or a sheet's cell can be too small. A search of twice the effort from another seed, on 25 random pairs whose surface mostly stays intact, ended over 0.1 eV lower for 8 of 129 structures and as much higher for 1 (by at most 1.2 eV, or 11% of that one's binding against free atoms). It found 6 forms that the first hadn't, and missed 3. With a denser mesh (and a metal one layer thicker) or a wider sheet, the binding per atom of 12 clusters of four against free atoms moved by at most 0.09 eV (2%). Heaped less flat moved by at most 0.11 eV (10% of its mean size), but for one case whose new search missed the lowest heap, by 2.0 eV."], "members": [{"member": "Ag", "note": "In PBEsol its lone adatom is another, from a wider search. Its own record lists doubts.", "r²SCAN+rVV10": 0.11, "PBEsol": 0.05, "rev-vdW-DF2": 0.08}, {"member": "Al", "note": "In rev-vdW-DF2 its lone adatom is another, from a wider search. In PBEsol and rev-vdW-DF2 a structure is from another search. Its own record lists doubts.", "r²SCAN+rVV10": 0.63, "PBEsol": 0.47, "rev-vdW-DF2": 0.5}, {"member": "Au", "note": "Its own record lists doubts.", "r²SCAN+rVV10": 0.01, "PBEsol": 0.01, "rev-vdW-DF2": -0.02}, {"member": "Bi", "note": "In PBEsol its lone adatom is another, from a wider search. Its own record lists doubts.", "r²SCAN+rVV10": 0.52, "PBEsol": 0.51, "rev-vdW-DF2": 0.59}, {"member": "Co", "note": "Its flat form's atoms differ in height by 1.4 Å, so that form isn't a level layer. The cluster that the energies use lies wholly beneath the slab's top layer, so they say nothing of how the metal binds to this surface or wets it. A reacted structure lies 0.5 eV lower in r²SCAN+rVV10. Its own record lists doubts.", "r²SCAN+rVV10": -0.77, "PBEsol": -0.57, "rev-vdW-DF2": -0.57}, {"member": "Cu", "note": "In r²SCAN+rVV10 the lone adatom has sunk into the surface, while 3 of the 3 atoms of the cluster that the energies use lie over 1.5 Å higher. So its bindings against lone adatoms include the cost of bringing those up, and don't say how atoms bind when they meet on top of the surface. Its heaped form reaches 2.4 Å deeper than the flat one, into the surface or a hollow of it, and so isn't a mound on top. In HSE06+D3(BJ) a structure is from another search. Its own record lists doubts.", "r²SCAN+rVV10": 0.09, "PBEsol": -0.25, "rev-vdW-DF2": 0.17}, {"member": "Fe", "note": "Its flat form's atoms differ in height by 1.6 Å, so that form isn't a level layer. The cluster that the energies use lies wholly beneath the slab's top layer, so they say nothing of how the metal binds to this surface or wets it. Its own record lists doubts.", "r²SCAN+rVV10": -0.72, "PBEsol": -0.84}, {"member": "In", "note": "In rev-vdW-DF2 its lone adatom is another, from a wider search. Its own record lists doubts.", "r²SCAN+rVV10": 0.34, "PBEsol": 0.21, "rev-vdW-DF2": 0.22}, {"member": "Ir", "note": "The cluster that the energies use lies wholly beneath the slab's top layer, so they say nothing of how the metal binds to this surface or wets it. In PBEsol a structure is from another search. The surface reacts, and a lower structure may well have been missed.", "r²SCAN+rVV10": 0.32, "PBEsol": 0.7, "rev-vdW-DF2": 0.3}, {"member": "Mg", "note": "In PBEsol and rev-vdW-DF2 a structure is from another search. Its own record lists doubts.", "r²SCAN+rVV10": -0.17, "PBEsol": 0.01, "rev-vdW-DF2": -0.08}, {"member": "Mn", "note": "In r²SCAN+rVV10 the lone adatom has sunk into the surface, while 2 of the 3 atoms of the cluster that the energies use lie over 1.5 Å higher. So its bindings against lone adatoms include the cost of bringing those up, and don't say how atoms bind when they meet on top of the surface. Its flat form's atoms differ in height by 1.7 Å, so that form isn't a level layer. In HSE06+D3(BJ) a structure is from another search. Its own record lists doubts.", "r²SCAN+rVV10": -0.21, "PBEsol": -1.53, "rev-vdW-DF2": -0.97}, {"member": "Mo", "note": "Its flat form's atoms differ in height by 1.8 Å, so that form isn't a level layer. Its own record lists doubts.", "r²SCAN+rVV10": 0.42, "PBEsol": 0.13, "rev-vdW-DF2": 0.34}, {"member": "Nb", "note": "Its flat form's atoms differ in height by 1.8 Å, so that form isn't a level layer. In rev-vdW-DF2 its lone adatom is another, from a wider search. Its own record lists doubts.", "r²SCAN+rVV10": 0.19, "rev-vdW-DF2": 0.26}, {"member": "Pd", "note": "In r²SCAN+rVV10 the lone adatom has sunk into the surface, while 2 of the 3 atoms of the cluster that the energies use lie over 1.5 Å higher. So its bindings against lone adatoms include the cost of bringing those up, and don't say how atoms bind when they meet on top of the surface. Its flat form's atoms differ in height by 1.0 Å, so that form isn't a level layer. Its heaped form reaches 1.3 Å deeper than the flat one, into the surface or a hollow of it, and so isn't a mound on top. A reacted structure lies 0.7 eV lower in r²SCAN+rVV10. Its own record lists doubts.", "r²SCAN+rVV10": 0.1, "PBEsol": -0.09, "rev-vdW-DF2": 0.13}, {"member": "Pt", "note": "The cluster that the energies use lies wholly beneath the slab's top layer, so they say nothing of how the metal binds to this surface or wets it. The surface reacts, and a lower structure may well have been missed.", "r²SCAN+rVV10": -0.38, "PBEsol": -0.41}, {"member": "Re", "note": "The cluster that the energies use lies wholly beneath the slab's top layer, so they say nothing of how the metal binds to this surface or wets it. The surface reacts, and a lower structure may well have been missed.", "r²SCAN+rVV10": -0.92, "PBEsol": -0.88, "rev-vdW-DF2": -0.73}, {"member": "Rh", "note": "The cluster that the energies use lies wholly beneath the slab's top layer, so they say nothing of how the metal binds to this surface or wets it. In PBEsol its lone adatom is another, from a wider search. The surface reacts, and a lower structure may well have been missed.", "r²SCAN+rVV10": 1.03, "PBEsol": 0.86, "rev-vdW-DF2": 0.92}, {"member": "Ru", "note": "The cluster that the energies use lies wholly beneath the slab's top layer, so they say nothing of how the metal binds to this surface or wets it. The surface reacts, and a lower structure may well have been missed.", "r²SCAN+rVV10": -0.85, "PBEsol": -0.82, "rev-vdW-DF2": -0.74}, {"member": "Sb", "note": "In PBEsol and rev-vdW-DF2 its lone adatom is another, from a wider search. Its own record lists doubts.", "r²SCAN+rVV10": 0.32, "PBEsol": 0.22, "rev-vdW-DF2": 0.38}, {"member": "Sn", "note": "In rev-vdW-DF2 its lone adatom is another, from a wider search. Its own record lists doubts.", "r²SCAN+rVV10": 0.35, "PBEsol": 0.32, "rev-vdW-DF2": 0.32}, {"member": "Ta", "note": "Its flat form's atoms differ in height by 1.8 Å, so that form isn't a level layer. A reacted structure lies 0.4 eV lower in r²SCAN+rVV10. In rev-vdW-DF2 its lone adatom is another, from a wider search. Its own record lists doubts.", "r²SCAN+rVV10": 0.11, "PBEsol": -0.05, "rev-vdW-DF2": 0.14}, {"member": "Ti", "note": "Its flat form's atoms differ in height by 1.9 Å, so that form isn't a level layer. A reacted structure lies 0.9 eV lower in r²SCAN+rVV10. Its own record lists doubts.", "r²SCAN+rVV10": -0.31, "PBEsol": -0.24, "rev-vdW-DF2": -0.2}, {"member": "W", "note": "Its flat form's atoms differ in height by 1.8 Å, so that form isn't a level layer. A reacted structure lies 0.5 eV lower in r²SCAN+rVV10. Its own record lists doubts.", "r²SCAN+rVV10": 0.27, "PBEsol": 0.2}, {"member": "Zn", "note": "Its own record lists doubts.", "r²SCAN+rVV10": 0.12, "PBEsol": 0.06, "rev-vdW-DF2": 0.01}], "agreement": {"margin": 0.04, "all methods": {"on_each_member's_sign": {"agree": 18, "disagree": 3, "too_close_to_tell": 3}, "on_each_pair's_order": {"agree": 223, "disagree": 29, "too_close_to_tell": 21}}, "PBEsol against r²SCAN+rVV10": {"on_each_member's_sign": {"agree": 18, "disagree": 3, "too_close_to_tell": 2}, "on_each_pair's_order": {"agree": 207, "disagree": 20, "too_close_to_tell": 26}, "mean_difference": -0.102, "mean_absolute_difference_as_percent_of_the_mean_size": 45.6, "mean_absolute_difference_in_changes_between_members_as_percent_of_their_mean_size": 48.6}, "rev-vdW-DF2 against r²SCAN+rVV10": {"on_each_member's_sign": {"agree": 19, "disagree": 0, "too_close_to_tell": 2}, "on_each_pair's_order": {"agree": 181, "disagree": 5, "too_close_to_tell": 24}, "mean_difference": -0.0181, "mean_absolute_difference_as_percent_of_the_mean_size": 31.2, "mean_absolute_difference_in_changes_between_members_as_percent_of_their_mean_size": 33.4}}}, {"quantity": "energy per atom over the bulk metal, in eV", "methods_and_checks": ["Slab DFT in our DFT code, on the lowest flat and heaped clusters that a search with learned potentials and DFT found. Each semilocal method relaxed those, and any hybrid's or VASP's values are single points. A positive binding is a gain. One that breaks or much stretches a bond of the slab counts as reacted, and is used only where no other was found, or where most clusters react. A cluster is heaped if an atom sits on top of others, or stands over 1.2 Å above one and clearly further from the slab, so an upright one counts. Any other is called flat, and can be tilted, puckered or even three-dimensional. Either may be a saddle. This method missed our own marks against measurements. In r²SCAN+rVV10, dimers' binding on metals had a median error of 47% (0.09 eV; always guessing the measured median gives 34%), too strong in 6 of 14, with the right sign in 10 of 11 changes over 0.1 eV. Lone atoms' binding, nearly all on metals, had a median error of 26% (0.53 eV; always guessing the measured median gives 15%), too strong in 21 of 26, with the right sign in 48 of 62 changes over 0.1 eV. Whether the flat cluster of six is the lower gave the observed wetting in 50 of 59 pairs, and wrongly said 'wets' in 9 and 'does not wet' in 0, while guessing that metals alone are wetted gets 50. No nitride, silica or passivated face was among these. The search can miss a form's lowest cluster, and the slab, its mesh or a sheet's cell can be too small. A search of twice the effort from another seed, on 25 random pairs whose surface mostly stays intact, ended over 0.1 eV lower for 8 of 129 structures and as much higher for 1 (by at most 1.2 eV, or 11% of that one's binding against free atoms). It found 6 forms that the first hadn't, and missed 3. With a denser mesh (and a metal one layer thicker) or a wider sheet, the binding per atom of 12 clusters of four against free atoms moved by at most 0.09 eV (2%). Heaped less flat moved by at most 0.11 eV (10% of its mean size), but for one case whose new search missed the lowest heap, by 2.0 eV."], "members": [{"member": "Ag", "note": "In PBEsol its lone adatom is another, from a wider search. Its own record lists doubts.", "r²SCAN+rVV10": 0.27, "PBEsol": 0.36, "rev-vdW-DF2": 0.29}, {"member": "Al", "note": "In rev-vdW-DF2 its lone adatom is another, from a wider search. In PBEsol and rev-vdW-DF2 a structure is from another search. Its own record lists doubts.", "r²SCAN+rVV10": -0.17, "PBEsol": -0.03, "rev-vdW-DF2": -0.14}, {"member": "Au", "note": "Its own record lists doubts.", "r²SCAN+rVV10": 0.06, "PBEsol": 0.13, "rev-vdW-DF2": 0.06}, {"member": "Co", "note": "Its flat form's atoms differ in height by 1.4 Å, so that form isn't a level layer. The cluster that the energies use lies wholly beneath the slab's top layer, so they say nothing of how the metal binds to this surface or wets it. A reacted structure lies 0.5 eV lower in r²SCAN+rVV10. Its own record lists doubts.", "r²SCAN+rVV10": 0.37, "PBEsol": -0.19, "rev-vdW-DF2": 0.2}, {"member": "Cu", "note": "Its heaped form reaches 2.4 Å deeper than the flat one, into the surface or a hollow of it, and so isn't a mound on top. In HSE06+D3(BJ) a structure is from another search. Its own record lists doubts.", "r²SCAN+rVV10": 0.49, "PBEsol": 0.55, "rev-vdW-DF2": 0.48}, {"member": "Fe", "note": "Its flat form's atoms differ in height by 1.6 Å, so that form isn't a level layer. The cluster that the energies use lies wholly beneath the slab's top layer, so they say nothing of how the metal binds to this surface or wets it. Its own record lists doubts.", "r²SCAN+rVV10": 0.73, "PBEsol": 0.32}, {"member": "Ir", "note": "The cluster that the energies use lies wholly beneath the slab's top layer, so they say nothing of how the metal binds to this surface or wets it. In PBEsol a structure is from another search. The surface reacts, and a lower structure may well have been missed.", "r²SCAN+rVV10": -0.15, "PBEsol": -0.37, "rev-vdW-DF2": -0.04}, {"member": "Mg", "note": "In PBEsol and rev-vdW-DF2 a structure is from another search. Its own record lists doubts.", "r²SCAN+rVV10": -0.24, "PBEsol": -0.16, "rev-vdW-DF2": -0.24}, {"member": "Mo", "note": "Its flat form's atoms differ in height by 1.8 Å, so that form isn't a level layer. Its own record lists doubts.", "r²SCAN+rVV10": 1.47, "PBEsol": 1.38, "rev-vdW-DF2": 1.44}, {"member": "Nb", "note": "Its flat form's atoms differ in height by 1.8 Å, so that form isn't a level layer. In rev-vdW-DF2 its lone adatom is another, from a wider search. Its own record lists doubts.", "r²SCAN+rVV10": 0.82, "rev-vdW-DF2": 0.91}, {"member": "Pd", "note": "Its flat form's atoms differ in height by 1.0 Å, so that form isn't a level layer. Its heaped form reaches 1.3 Å deeper than the flat one, into the surface or a hollow of it, and so isn't a mound on top. A reacted structure lies 0.7 eV lower in r²SCAN+rVV10. Its own record lists doubts.", "r²SCAN+rVV10": 0.0, "PBEsol": -0.08, "rev-vdW-DF2": 0.0}, {"member": "Pt", "note": "The cluster that the energies use lies wholly beneath the slab's top layer, so they say nothing of how the metal binds to this surface or wets it. The surface reacts, and a lower structure may well have been missed.", "r²SCAN+rVV10": -0.48, "PBEsol": -0.68}, {"member": "Re", "note": "The cluster that the energies use lies wholly beneath the slab's top layer, so they say nothing of how the metal binds to this surface or wets it. The surface reacts, and a lower structure may well have been missed.", "r²SCAN+rVV10": 1.02, "PBEsol": 0.7, "rev-vdW-DF2": 1.1}, {"member": "Rh", "note": "The cluster that the energies use lies wholly beneath the slab's top layer, so they say nothing of how the metal binds to this surface or wets it. In PBEsol its lone adatom is another, from a wider search. The surface reacts, and a lower structure may well have been missed.", "r²SCAN+rVV10": -0.56, "PBEsol": -0.8, "rev-vdW-DF2": -0.39}, {"member": "Ru", "note": "The cluster that the energies use lies wholly beneath the slab's top layer, so they say nothing of how the metal binds to this surface or wets it. The surface reacts, and a lower structure may well have been missed.", "r²SCAN+rVV10": 0.04, "PBEsol": -0.23, "rev-vdW-DF2": 0.2}, {"member": "Ta", "note": "Its flat form's atoms differ in height by 1.8 Å, so that form isn't a level layer. A reacted structure lies 0.4 eV lower in r²SCAN+rVV10. In rev-vdW-DF2 its lone adatom is another, from a wider search. Its own record lists doubts.", "r²SCAN+rVV10": 1.33, "PBEsol": 1.41, "rev-vdW-DF2": 1.41}, {"member": "Ti", "note": "Its flat form's atoms differ in height by 1.9 Å, so that form isn't a level layer. A reacted structure lies 0.9 eV lower in r²SCAN+rVV10. Its own record lists doubts.", "r²SCAN+rVV10": 0.09, "PBEsol": 0.08, "rev-vdW-DF2": 0.17}, {"member": "W", "note": "Its flat form's atoms differ in height by 1.8 Å, so that form isn't a level layer. A reacted structure lies 0.5 eV lower in r²SCAN+rVV10. Its own record lists doubts.", "r²SCAN+rVV10": 2.23, "PBEsol": 2.04, "rev-vdW-DF2": 2.08}, {"member": "Zn", "note": "Its own record lists doubts.", "r²SCAN+rVV10": 0.06, "PBEsol": 0.13, "rev-vdW-DF2": 0.02}], "agreement": {"margin": 0.04, "all methods": {"on_each_member's_sign": {"agree": 13, "disagree": 2, "too_close_to_tell": 4}, "on_each_pair's_order": {"agree": 144, "disagree": 17, "too_close_to_tell": 8}}, "PBEsol against r²SCAN+rVV10": {"on_each_member's_sign": {"agree": 14, "disagree": 1, "too_close_to_tell": 3}, "on_each_pair's_order": {"agree": 131, "disagree": 11, "too_close_to_tell": 11}, "mean_difference": -0.111, "mean_absolute_difference_as_percent_of_the_mean_size": 32.6, "mean_absolute_difference_in_changes_between_members_as_percent_of_their_mean_size": 28.4}, "rev-vdW-DF2 against r²SCAN+rVV10": {"on_each_member's_sign": {"agree": 13, "disagree": 0, "too_close_to_tell": 4}, "on_each_pair's_order": {"agree": 122, "disagree": 1, "too_close_to_tell": 13}, "mean_difference": 0.0247, "mean_absolute_difference_as_percent_of_the_mean_size": 13.0, "mean_absolute_difference_in_changes_between_members_as_percent_of_their_mean_size": 13.2}}}]}